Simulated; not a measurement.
{"formula": "Sc6MoAs2", "space_group": "P-62m", "property": "magnetic ground state among collinear orders", "method": {"name": "r²SCAN", "program": "dft", "known_error": "On metals with no moment on V to Ni or in an f shell in our tests, it told rightly whether a magnet has a net moment or is an antiferromagnet in 4 of 7, gave moments to 7 of 18 that have no magnetic order, and made weak magnets' moments several times too large. Its competing phases and elements may have used one too. Put on one zero, their energies agreed within 0.13 meV per atom in nine of ten, but about one magnetic run in fifty ended in another state."}, "values": {"magnetic_order": "none", "kind_of_order_is_decided_in_this_method": true, "net_moment_μB_per_formula_unit": 0.0}, "structure": {"cell": {"a": 7.31, "c": 4.016}, "sites": [["Sc", "3f", 0.4089, 0, 0], ["Sc", "3g", 0.7536, 0, 0.5], ["Mo", "1a", 0, 0, 0], ["As", "2d", "1/3", "2/3", 0.5]], "relaxed_in": "r²SCAN", "starting_structure": "a guess, made by putting other elements into another crystal's structure, and relaxing or resizing it with learned potentials"}, "ground_state": {"method": "r²SCAN", "program": "dft", "energy_above_hull_meV_per_atom": 0}, "notes_on_the_results": {"notes": ["No lower state came from starting with parallel or opposed spins. The first, coarse run had moments, which died in the relaxation."]}}